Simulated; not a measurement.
{"material": "amorphous Si₆₈Mg₃₂ oxide", "family": "silicate, aluminate and oxynitride glasses", "design": {"Al": 0, "Mg": 32, "Sr": 0, "La": 0, "Y": 0, "Sc": 0, "Ta": 0, "Ti": 0, "nitrogen": 0}, "nominal_atomic_percent": {"Si": 25.37, "Mg": 11.94, "O": 62.69}, "method": "One small cell of this glass, which a learned potential quenched from the melt. r²SCAN in the DFT code relaxed the atoms without spin, in a cell whose volume the potential had set, and HSE06 was run on the result. A gap lies between a cell's highest filled and lowest empty levels at Γ, so tail and defect states count. The formation energy is from the elements' crystals and O₂ and N₂ molecules, with no correction. The quench is many orders of magnitude faster than any real melt's, and the glass has no hydrogen or pores, so a deposited film may be denser or lighter. This composition may crystallise or unmix when it is really melted.", "check_against_measurements": "None of these values has been checked against measurements.", "atoms_in_the_cell": {"Mg": 9, "O": 49, "Si": 20}, "shows_crystalline_order": false, "formation_energy_ev_per_atom": -2.919, "r2scan_gap_ev": 4.636, "hse06_gap_ev": 5.741, "relaxation": {"converged": true, "steps": 6, "energy_change_ev": -0.094, "largest_force_left_ev_per_angstrom": 0.02}, "structure_from_the_learned_potential": {"cubic_cell_side_angstrom": 10.261, "positions_angstrom": {"Mg": [[4.992, 0.527, 3.911], [1.634, 4.962, 0.07], [3.178, 1.754, 1.483], [4.403, 6.927, 9.094], [5.937, 4.612, 7.511], [7.689, 10.121, 5.123], [2.835, 7.842, 1.954], [9.458, 4.828, 7.542], [3.756, 6.486, 5.451]], "O": [[4.117, 4.936, 6.753], [6.977, 3.07, 6.458], [5.41, 4.185, 1.628], [10.254, 0.183, 9.275], [2.215, 3.56, 7.963], [7.262, 8.295, 6.935], [7.93, 7.603, 9.366], [9.684, 7.023, 7.459], [4.84, 0.595, 0.06], [7.675, 3.989, 0.286], [2.819, 5.801, 9.05], [4.337, 9.726, 2.355], [7.603, 5.679, 7.481], [10.099, 4.743, 9.551], [1.468, 8.633, 7.952], [3.562, 4.746, 3.529], [2.156, 10.157, 4.544], [8.611, 3.443, 4.257], [2.385, 0.887, 8.461], [4.08, 8.163, 0.328], [6.838, 1.564, 8.773], [4.696, 7.517, 7.001], [8.317, 0.824, 6.666], [5.985, 3.973, 4.231], [6.775, 1.458, 4.28], [4.514, 2.189, 8.148], [5.29, 9.83, 7.981], [8.789, 3.043, 8.315], [0.101, 4.243, 6.032], [1.905, 6.221, 6.742], [5.663, 9.527, 5.346], [9.515, 0.058, 1.579], [6.55, 8.984, 0.867], [0.73, 8.103, 5.464], [2.024, 6.073, 1.718], [0.623, 2.08, 4.519], [4.308, 2.217, 3.037], [1.699, 0.75, 0.964], [0.819, 4.446, 3.491], [0.879, 8.575, 2.82], [8.891, 7.85, 1.568], [5.58, 5.251, 9.395], [9.748, 2.327, 0.447], [6.805, 6.353, 1.162], [2.349, 3.602, 1.413], [2.841, 1.865, 6.044], [8.788, 9.211, 3.898], [0.658, 0.497, 6.646], [2.948, 7.647, 4.06]], "Si": [[0.187, 0.841, 0.533], [7.785, 2.006, 7.512], [10.224, 3.592, 4.609], [2.158, 4.713, 2.601], [5.365, 0.941, 8.806], [1.676, 8.616, 4.264], [1.519, 1.112, 5.417], [9.531, 9.017, 2.529], [5.671, 8.789, 6.766], [4.83, 3.741, 3.09], [0.888, 7.507, 6.937], [8.055, 7.178, 7.813], [6.351, 4.922, 0.521], [1.084, 10.224, 8.125], [7.557, 7.711, 0.688], [7.147, 2.933, 4.763], [2.973, 2.152, 7.638], [9.086, 3.527, 9.89], [2.765, 5.078, 7.621], [4.97, 9.405, 0.915]]}}, "structure_relaxed_by_dft": {"cubic_cell_side_angstrom": 10.261, "positions_angstrom": {"Mg": [[5.092, 0.523, 3.855], [1.617, 4.977, 0.11], [3.085, 1.772, 1.58], [4.408, 6.922, 9.081], [5.945, 4.602, 7.506], [7.714, 10.121, 5.103], [2.891, 7.852, 1.972], [9.459, 4.807, 7.55], [3.732, 6.52, 5.488]], "O": [[4.108, 4.959, 6.763], [6.994, 3.085, 6.46], [5.41, 4.189, 1.614], [10.217, 0.185, 9.278], [2.223, 3.569, 7.991], [7.283, 8.276, 6.917], [7.899, 7.577, 9.361], [9.686, 6.997, 7.476], [4.851, 0.567, 0.037], [7.679, 3.998, 0.253], [2.809, 5.808, 9.069], [4.361, 9.707, 2.343], [7.612, 5.657, 7.48], [10.097, 4.733, 9.548], [1.428, 8.653, 7.941], [3.59, 4.75, 3.532], [2.089, 10.155, 4.534], [8.637, 3.47, 4.289], [2.336, 0.896, 8.465], [4.104, 8.155, 0.319], [6.816, 1.62, 8.78], [4.717, 7.533, 7.004], [8.265, 0.797, 6.676], [6.015, 3.981, 4.212], [6.823, 1.467, 4.275], [4.482, 2.165, 8.13], [5.337, 9.842, 7.94], [8.823, 3.004, 8.308], [0.148, 4.207, 6.072], [1.91, 6.236, 6.749], [5.704, 9.506, 5.303], [9.479, 0.047, 1.57], [6.568, 8.972, 0.879], [0.7, 8.09, 5.456], [2.064, 6.088, 1.74], [0.617, 2.094, 4.483], [4.334, 2.219, 3.034], [1.678, 0.726, 0.969], [0.849, 4.502, 3.545], [0.878, 8.573, 2.804], [8.906, 7.818, 1.556], [5.574, 5.238, 9.381], [9.786, 2.346, 0.465], [6.787, 6.351, 1.155], [2.308, 3.603, 1.459], [2.791, 1.872, 6.047], [8.785, 9.188, 3.88], [0.621, 0.516, 6.64], [2.942, 7.676, 4.079]], "Si": [[0.168, 0.837, 0.541], [7.782, 2.002, 7.517], [10.247, 3.616, 4.627], [2.173, 4.733, 2.624], [5.362, 0.94, 8.793], [1.641, 8.611, 4.255], [1.479, 1.118, 5.405], [9.521, 8.998, 2.515], [5.705, 8.791, 6.734], [4.852, 3.748, 3.086], [0.869, 7.508, 6.935], [8.052, 7.163, 7.812], [6.355, 4.922, 0.506], [1.037, 10.24, 8.113], [7.563, 7.693, 0.687], [7.171, 2.947, 4.756], [2.937, 2.147, 7.637], [9.091, 3.51, 9.885], [2.76, 5.082, 7.642], [4.99, 9.392, 0.9]]}}, "run_times": ["a learned potential's quench at 7 K/ps in LAMMPS, 4 melts to a run, 4 runs (402 atoms): 4,264 to 4,468 s each on 4 vCPUs (AMD EPYC).", "a learned potential's quench of 6 small cells in LAMMPS (80 atoms): 235 s on 4 vCPUs (AMD EPYC).", "r²SCAN relaxation, 6 runs (78 to 80 atoms): 29 to 57 s each on 16 vCPUs (AMD EPYC, Intel Xeon).", "r²SCAN single point, 6 runs (78 to 80 atoms): 5 to 10 s each on 16 vCPUs (AMD EPYC).", "HSE06 single point, 6 runs (78 to 80 atoms): 14 to 22 s each on 16 vCPUs (AMD EPYC)."]}